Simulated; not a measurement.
{"property": "cleavage with guests", "host": "RuAl", "host_structure": "B2", "plane": "(1 1 0)", "guest": "Sn on Al sites", "coverage": "1.99 per nm², which is 1 in 4 of the plane's own cells", "series": ["The cleavage of B2 RuAl on (1 1 0), with guests on Al sites, 1 in 4 cells", "The cleavage of B2 RuAl on (1 1 0), with Sn on Al sites"], "definition": "The guests lie in an ordered sheet at the cut. The work of separation is the energy to part the crystal at a cut, per unit area, and so is the sum of the two new faces' energies. The rigid one moves the two sides apart with no atom relaxed, and the traction is its slope with the opening. The relaxed work's change for each guest is the guest's energy on the new face less that in the crystal, which is the segregation energy in Rice and Wang's theory of embrittlement. A negative one weakens the crystal. The number of guests is fixed, as in a fast fracture, and every cell is neutral. The relaxed work takes them from their lowest form in the crystal to their lowest on a face, and the rigid one parts the crystal as it has relaxed around them. The rigid values are those of one cut. The cut one layer further along, or one that leaves the guests on the other half, can be weaker. Other defects of the same atoms in the crystal, such as an interstitial guest beside a vacancy, weren't searched, and may be lower. The z axis is the plane's normal, so a slab's upper face is (1 1 0).", "method": "r²SCAN in VASP 6.6.1 (a patched build), on 56 sites that are 14.8 Å thick, in a cell of 7.30 × 7.30 Å at 71°, with about 12.5 Å of vacuum once they're apart. The learned potential PET-MAD ranked the plane's cuts, of which r²SCAN's lowest was taken, and searched the clean faces for a reconstruction in this cell. It then relaxed the guest from the faces' outermost Al sites, and from each sort of Al site in the crystal, in 22 relaxations. r²SCAN relaxed the lowest forms, and every value and structure here is DFT's. In the crystal the plane's lattice and the cell's lean were held, and its height relaxed on the coarser mesh, so the traction at no opening isn't quite zero. The guest was given no moment of its own in its relaxations. In the guest's relaxations, the host's own atoms were given moments only on a face whose clean form has some. Proposed forms in which a layer peels off were left out, since in a metastable crystal they begin another phase. So were clean faces on which the search's heat or hard shakes had put an atom on another element's site, or sunk one metal below another, which takes diffusion. The slab's middle, with 8 of its atoms, was held as in the crystal. The rest was relaxed on 12 k-points, and the energy is on 32 k-points, with Methfessel–Paxton smearing of 0.2 eV and, where its faces differ, a dipole correction. A relaxation had that only if the slab has a gap and its two vacuum levels differ by over 1 eV. The closed cell has the same points in the plane, and its cut was opened by lengthening its third vector, with fewer points along that as it opens, which can move the curve's tail by up to 3% of the work. All values are from plane waves to 600 eV and the PAW datasets Ru_sv_GW, Al and Sn_d_GW. Stresses were corrected for the basis's Pulay stress. Moments, parallel on each face, were tried on any d elements among the atoms that lose bonds. A magnetic state is given if it's over 4 meV lower, so where moments are just setting in, a traction can be too high by a few per cent of the peak. PBEsol, RPBE and r²SCAN+rVV10 repeated the key energies, and the traction at r²SCAN's peak, as single points on its structures, strained to their own lattices, but for r²SCAN+rVV10, which is on r²SCAN's. The other functionals had the starting moments of r²SCAN's magnetic states, and tried no others. Bader's charges are from critic2. Neighbours are listed out to 3.15 Å, or to 1.22 times the nearest one's distance if that is more, and gaps are those on the k-mesh. There is no spin–orbit coupling, zero-point motion or temperature.", "known_errors": "Values of this sort haven't been checked against measurements. In a few tests, a finer k-mesh, a thicker slab or single points in a second code, our DFT code, moved a guest's change in the relaxed work by about 0.01 eV, or under 1% of its cell's work. A harder search of 9 random cases moved none by over 0.01 eV. Those forms are included, but a face, or a guest on a site, may have a lower one too. The changes in the rigid work and the traction depend far more on the guest's form, and on how it lies to the cut: with N in AlN, two equally low forms give the first as 0.0 and −1.0 eV. ", "doubts": ["Some of these results are doubtful; see the notes after them."], "change_in_the_relaxed_work_eV_per_guest": {"r2SCAN": -1.26, "PBEsol": -1.2, "RPBE": -1.24, "r2SCAN+rVV10": -1.22}, "agreement_on_that_change": "The methods agree on the sign. They span 0.06 eV, or 5% of their mean size.", "change_in_the_relaxed_work_percent": {"r2SCAN": -8.2, "PBEsol": -7.6, "RPBE": -9.4, "r2SCAN+rVV10": -7.1}, "change_in_the_rigid_work_eV_per_guest": {"r2SCAN": -0.95, "PBEsol": -0.89, "RPBE": -0.92, "r2SCAN+rVV10": -0.91}, "change_in_the_peak_traction_percent": {"r2SCAN": -5.0, "PBEsol": -4.4, "RPBE": -5.5, "r2SCAN+rVV10": -4.6}, "agreement_on_the_traction's_change": "The methods agree on the sign. They span 1.1 percentage points, or 23% of their mean size.", "relaxed_work_of_separation_J_per_m2": {"with_guests": {"r2SCAN": 4.47, "PBEsol": 4.68, "RPBE": 3.74, "r2SCAN+rVV10": 5.05}, "clean": {"r2SCAN": 4.87, "PBEsol": 5.06, "RPBE": 4.12, "r2SCAN+rVV10": 5.44}}, "peak_traction_GPa": {"with_guests": {"r2SCAN": 33.6, "PBEsol": 33.3, "RPBE": 28.4, "r2SCAN+rVV10": 35.0}, "clean": {"r2SCAN": 35.3, "PBEsol": 34.9, "RPBE": 30.1, "r2SCAN+rVV10": 36.6}}, "cut": {"bonds_broken_in_the_cell": "16 Ru–Al of 2.58 Å, 8 Ru–Ru of 2.98 Å, 8 Al–Al of 2.98 Å", "outermost_atoms": "4 Ru + 4 Al on both faces", "gap_between_its_atomic_planes_ang": 2.11}, "perfect_crystal_r2SCAN": {"space_group": "Pm-3m (221)", "conventional_cell_to_which_the_indices_refer": {"a_ang": 2.981}, "atoms": [{"element": "Ru", "neighbours_ang": "8 Al at 2.582, 6 Ru at 2.981", "bader_charge_e": -2.05}, {"element": "Al", "neighbours_ang": "8 Ru at 2.582, 6 Al at 2.981", "bader_charge_e": 2.05}]}, "guest_in_the_crystal_r2SCAN": {"distance_from_the_cut's_middle_ang": 1.07, "neighbours_ang": "4 Ru at 2.623, 4 Ru at 2.644, 2 Al at 2.991, 4 Al at 3.027", "bader_charge_e": 0.61, "expansion_along_the_normal_ang": 0.08, "starts_on_the_coarser_mesh": [{"start": "one of the search's", "ended": "as the one given"}], "structure": {"cell_ang": [[5.962, -4.216, 0.0], [5.962, 4.216, 0.0], [0.0, -2.108, 14.833]], "atoms_ang": ["Ru 0.003 2.108 1.073", "Al -1.490 0.024 1.089", "Ru 0.001 4.218 3.193", "Al -1.490 2.108 3.186", "Ru -0.001 6.323 5.306", "Al -1.490 4.215 5.299", "Ru -0.002 8.431 7.409", "Al -1.490 6.324 7.415", "Ru 0.001 10.541 9.521", "Al -1.490 8.431 9.528", "Ru 0.021 12.647 11.604", "Al -1.490 10.515 11.625", "Ru 0.022 14.790 13.774", "Ru 2.960 2.108 1.110", "Al 1.491 0.000 1.075", "Ru 2.980 4.214 3.193", "Al 1.479 2.108 3.202", "Ru 2.983 6.324 5.305", "Al 1.491 4.216 5.302", "Ru 2.982 8.432 7.409", "Al 1.491 6.324 7.413", "Ru 2.980 10.537 9.521", "Al 1.479 8.431 9.512", "Ru 2.978 12.647 11.642", "Al 1.491 10.539 11.640", "Ru 2.959 14.720 13.774", "Al 1.501 12.647 13.774", "Ru 5.983 2.108 1.110", "Al 4.471 -0.024 1.089", "Ru 5.963 4.214 3.193", "Al 4.471 2.108 3.199", "Ru 5.960 6.324 5.305", "Al 4.471 4.217 5.299", "Ru 5.961 8.432 7.409", "Al 4.471 6.323 7.415", "Ru 5.963 10.537 9.521", "Al 4.471 8.431 9.515", "Ru 5.965 12.647 11.642", "Al 4.471 10.563 11.626", "Ru 5.984 14.720 13.774", "Al 4.471 12.647 13.774", "Ru 8.940 2.108 1.073", "Al 7.452 0.000 1.075", "Ru 8.942 4.218 3.193", "Al 7.464 2.108 3.202", "Ru 8.944 6.323 5.306", "Al 7.452 4.216 5.302", "Ru 8.945 8.431 7.409", "Al 7.452 6.324 7.413", "Ru 8.942 10.541 9.521", "Al 7.464 8.431 9.512", "Ru 8.922 12.647 11.604", "Al 7.452 10.539 11.640", "Ru 8.921 14.790 13.774", "Al 7.442 12.647 13.774", "Sn -1.490 12.647 13.774"]}}, "guest_on_a_face_r2SCAN": {"face": "upper", "height_over_the_host's_outermost_atom_ang": 0.37, "neighbours_ang": "4 Ru at 2.659, 2 Ru at 2.870, 2 Al at 3.014", "bader_charge_e": 0.35, "moment_muB": -0.01, "work_function_eV": {"upper_face": 4.68, "lower_face": 4.8}, "moment_muB_per_cell": 2.38, "starts_on_the_coarser_mesh": [{"start": "one of the search's", "ended": "as the one given"}], "structure": {"cell_ang": [[5.962, -4.216, 0.0], [5.962, 4.216, 0.0], [0.0, 0.0, 25.1]], "atoms_ang": ["Ru 0.002 2.108 6.256", "Al -1.490 0.000 6.301", "Ru 0.001 4.215 8.377", "Al -1.490 2.108 8.353", "Ru 0.000 6.323 10.461", "Al -1.490 4.215 10.467", "Ru 0.000 8.431 12.574", "Al -1.490 6.323 12.574", "Ru -0.001 10.540 14.686", "Al -1.490 8.431 14.671", "Ru -0.023 12.647 16.791", "Al -1.490 10.525 16.797", "Ru 0.040 14.789 18.887", "Ru 2.980 2.107 6.256", "Al 1.490 0.000 6.300", "Ru 2.981 4.215 8.378", "Al 1.491 2.107 8.354", "Ru 2.982 6.323 10.461", "Al 1.491 4.215 10.468", "Ru 2.981 8.431 12.574", "Al 1.491 6.323 12.574", "Ru 2.983 10.538 14.686", "Al 1.501 8.431 14.684", "Ru 2.980 12.647 16.753", "Al 1.491 10.539 16.777", "Ru 2.942 14.720 18.887", "Al 1.493 12.647 18.830", "Ru 5.963 2.107 6.256", "Al 4.472 0.000 6.298", "Ru 5.962 4.215 8.378", "Al 4.472 2.107 8.353", "Ru 5.962 6.323 10.461", "Al 4.472 4.215 10.469", "Ru 5.962 8.431 12.574", "Al 4.472 6.323 12.574", "Ru 5.961 10.538 14.686", "Al 4.472 8.431 14.682", "Ru 5.964 12.647 16.753", "Al 4.472 10.553 16.797", "Ru 6.002 14.720 18.887", "Al 4.472 12.647 18.842", "Ru 8.942 2.108 6.256", "Al 7.453 0.000 6.300", "Ru 8.943 4.215 8.377", "Al 7.453 2.107 8.354", "Ru 8.944 6.323 10.461", "Al 7.452 4.215 10.468", "Ru 8.943 8.431 12.574", "Al 7.453 6.323 12.574", "Ru 8.945 10.540 14.686", "Al 7.443 8.431 14.684", "Ru 8.966 12.647 16.791", "Al 7.453 10.539 16.777", "Ru 8.904 14.789 18.887", "Al 7.450 12.647 18.830", "Sn -1.490 12.647 19.257"]}}, "clean_slab_r2SCAN": {"work_function_eV": 4.8, "moment_muB_per_cell": 2.61, "largest_move_from_the_crystal's_sites_ang": 0.04}, "rigid_opening_with_guests_r2SCAN": {"columns": ["opening_ang", "energy_J_per_m2", "traction_GPa", "largest_moment_muB"], "rows": ["0 | 0.0 | 0.17 | –", "0.25 | 0.382 | 26.5 | –", "0.45 | 0.99 | 33.2 | –", "0.52 | 1.223 | 33.6 | –", "0.65 | 1.653 | 32.4 | 0.26", "0.9 | 2.402 | 27.3 | 0.32", "1.4 | 3.455 | 15.5 | 0.33", "2.2 | 4.225 | 5.38 | 0.32", "apart | 4.573 | – | 0.34"]}, "rigid_opening_clean_r2SCAN": {"columns": ["opening_ang", "energy_J_per_m2", "traction_GPa", "largest_moment_muB"], "rows": ["0 | 0.0 | 0.04 | –", "0.25 | 0.389 | 27.1 | –", "0.45 | 1.019 | 34.6 | –", "0.53 | 1.299 | 35.3 | –", "0.65 | 1.712 | 34.2 | 0.27", "0.9 | 2.511 | 29.4 | 0.34", "1.4 | 3.653 | 16.9 | 0.35", "2.2 | 4.492 | 5.88 | 0.33", "apart | 4.876 | – | 0.32"]}, "notes_on_the_results": {"doubts": ["From either of two starts, a single point for PBEsol's value kept under half the moments of the state that it repeats, so it may be another magnetic state's.", "From either of two starts, a single point for RPBE's value kept under half the moments of the state that it repeats, so it may be another magnetic state's.", "A trial of moments didn't converge, so a lower magnetic state may have been missed.", "r²SCAN gave the host's atoms at the faces moments of up to 0.34 μB, though the crystal isn't a magnet. It tends to overstate metals' magnetism."]}, "run_times": ["r²SCAN relaxation of the crystal, in VASP (2 atoms): 242 s on 16 vCPUs (AMD EPYC).", "a search of cuts and their faces on the learned potential PET-MAD (14 atoms): 96 s on 16 vCPUs (AMD EPYC).", "r²SCAN relaxation of a slab, in VASP, 2 runs (14 atoms): 678 to 755 s each on 16 vCPUs (AMD EPYC, Intel Xeon).", "r²SCAN relaxation of a slab, from a shake, in VASP (14 atoms): 1,520 s on 16 vCPUs (AMD EPYC).", "a search of faces in a wider cell on the learned potential PET-MAD (56 atoms): 302 s on 16 vCPUs (AMD EPYC).", "r²SCAN relaxation of a slab, in VASP, 3 runs (56 atoms): 4,438 to 10,324 s each on 32 vCPUs (AMD EPYC, Intel Xeon).", "r²SCAN relaxation of a slab, from a shake, in VASP (56 atoms): 13,866 s on 32 vCPUs (AMD EPYC).", "a search of a guest's sites on the learned potential PET-MAD (56 atoms): 83 s on 16 vCPUs (Intel Xeon).", "r²SCAN single point of the closed cell, in VASP, 3 runs (56 atoms): 1,090 to 2,026 s each on 32 vCPUs (AMD EPYC, Intel Xeon).", "r²SCAN single point of a slab, in VASP, 6 runs (56 atoms): 4,129 to 11,036 s each on 32 vCPUs (AMD EPYC, Intel Xeon).", "r²SCAN single point of a partly opened cut, in VASP, 14 runs (56 atoms): 1,546 to 28,826 s each on 32 vCPUs (AMD EPYC, Intel Xeon).", "PBEsol relaxation of the crystal, in VASP (2 atoms): 28 s on 16 vCPUs (AMD EPYC).", "PBEsol single point of the closed cell, in VASP, 2 runs (56 atoms): 920 to 2,307 s each on 32 vCPUs (AMD EPYC, Intel Xeon).", "PBEsol single point of a slab, in VASP, 8 runs (56 atoms): 2,849 to 7,470 s each on 32 vCPUs (AMD EPYC, Intel Xeon).", "PBEsol single point of a partly opened cut, in VASP, 2 runs (56 atoms): 1,486 to 1,625 s each on 32 vCPUs (AMD EPYC).", "RPBE relaxation of the crystal, in VASP (2 atoms): 31 s on 16 vCPUs (AMD EPYC).", "RPBE single point of the closed cell, in VASP, 2 runs (56 atoms): 760 to 1,451 s each on 32 vCPUs (AMD EPYC, Intel Xeon).", "RPBE single point of a slab, in VASP, 8 runs (56 atoms): 4,161 to 9,623 s each on 32 vCPUs (AMD EPYC, Intel Xeon).", "RPBE single point of a partly opened cut, in VASP, 2 runs (56 atoms): 1,496 to 1,752 s each on 32 vCPUs (AMD EPYC).", "r²SCAN+rVV10 single point of the closed cell, in VASP, 2 runs (56 atoms): 1,974 to 2,693 s each on 32 vCPUs (AMD EPYC, Intel Xeon).", "r²SCAN+rVV10 single point of a slab, in VASP, 6 runs (56 atoms): 3,779 to 13,793 s each on 32 vCPUs (AMD EPYC, Intel Xeon).", "r²SCAN+rVV10 single point of a partly opened cut, in VASP, 2 runs (56 atoms): 1,692 to 2,625 s each on 32 vCPUs (AMD EPYC, Intel Xeon).", "r²SCAN relaxation of the crystal with its guest, in VASP (56 atoms): 2,684 s on 32 vCPUs (AMD EPYC)."]}